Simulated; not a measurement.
{"formula": "Ti5NbBi2", "space_group": "P-4m2", "property": "magnetic ground state among collinear orders", "method": {"name": "r²SCAN", "program": "dft", "known_error": "On metals with no moment on V to Ni or in an f shell in our tests, it told rightly whether a magnet has a net moment or is an antiferromagnet in 4 of 7, gave moments to 7 of 18 that have no magnetic order, and made weak magnets' moments several times too large. Its competing phases and elements may have used any of our builds. Put on one zero, their energies agreed within 0.13 meV per atom in nine of ten, but about one magnetic run in fifty ended in another state."}, "notes": ["The moments are spins alone, and a site's is that within a sphere whose radius is about 0.4 of its atom's shortest bond.", "A label such as Ti1 counts that element's sites, in the structure's order.", "The values with spin–orbit coupling rest on a further run, with no atom moved and the spins started along c. All the others leave it out.", "r²SCAN can give a metal moments that are too large, or that the real one lacks, and can choose the wrong order."], "caution": "Some of these results are doubtful; see the notes after them.", "values": {"magnetic_order": "ferromagnetic", "kind_of_order_is_decided_in_this_method": true, "net_moment_μB_per_formula_unit": 4.47, "magnetisation_T": 0.35, "site_moments_μB": {"Ti1": 0.61, "Ti2": 0.68, "Nb": -0.15, "Bi": -0.03}, "spin_polarisation_at_fermi_level_percent": -16, "with_spin_orbit": {"sizes_of_spin_moments_μB": {"Ti": 0.67}, "net_spin_moment_μB_per_formula_unit": 4.53}, "without_it_on_the_same_k_points": {"sizes_of_spin_moments_μB": {"Ti": 0.67}, "net_spin_moment_μB_per_formula_unit": 4.53}, "list_of_orders": [{"order": "parallel spins", "energy_meV_per_magnetic_atom": 0}, {"order": "spins opposed in none of the Ti2–Ti2 pairs at 2.63 Å, none at 2.69 Å, all at 3.15 Å and none at 3.39 Å (0.5 μB on Ti)", "energy_meV_per_magnetic_atom": 26}, {"order": "spins opposed in none of the Ti2–Ti2 pairs at 2.63 Å, all at 2.69 Å, half at 3.15 Å and half at 3.39 Å (0.5 μB on Ti)", "energy_meV_per_magnetic_atom": 30}, {"order": "spins opposed in all of the Ti2–Ti2 pairs at 2.63 Å, none at 2.69 Å, none at 3.15 Å and none at 3.39 Å (0.4 μB on Ti)", "energy_meV_per_magnetic_atom": 30}]}, "structure": {"cell": {"a": 5.321, "c": 5.318}, "sites": [["Ti", "1a", 0, 0, 0], ["Ti", "4k", 0.2473, 0.5, 0.2643], ["Nb", "1d", 0, 0, 0.5], ["Bi", "2g", 0, 0.5, 0.7628]], "relaxed_in": "r²SCAN", "starting_structure": "a guess, made by putting other elements into another crystal's structure, and relaxing or resizing it with learned potentials"}, "ground_state": {"method": "r²SCAN", "program": "dft", "energy_above_hull_meV_per_atom": 26}, "notes_on_the_results": {"notes": ["By their coarse meshes of k-points, the list's energies can be several meV off.", "The polarisation is averaged over about 0.1 eV, and is negative since it favours the minority spin.", "This is the lowest state found from 14 collinear starts. The list's distances and energies, per Ti, are from rougher runs with fewer k-points, on the structure relaxed from parallel spins. With the two compared states relaxed and with the full k-points, the best other state lies 23 meV per Ti higher. The list leaves out further states, from +32 up."]}}